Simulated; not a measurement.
{"formula": "V3Ni4P4", "space_group": "Pm", "property": "magnetic ground state among collinear orders", "method": {"name": "r²SCAN", "program": "dft", "known_error": "On metals of V to Ni other than oxides and halides in our tests, it told rightly whether a magnet has a net moment or is an antiferromagnet in 82 of 96, made strong magnets' net moments 14% too large on average, and gave moments to 13 of 22 that have no magnetic order. Its competing phases and elements may have used any of our builds. Put on one zero, their energies agreed within 0.13 meV per atom in nine of ten, but about one magnetic run in fifty ended in another state."}, "notes": ["The moments are spins alone, and a site's is that within a sphere whose radius is about 0.4 of its atom's shortest bond.", "A label such as V1 counts that element's sites, in the structure's order.", "The polarisation is averaged over about 0.1 eV.", "Moments that are too large can reverse the polarisation's sign, as they do in iron.", "In our tests r²SCAN made most magnetic metals' net moments too large, a few by over half. A weak moment can be several times too large, and even a large one may not be real."], "caution": "Some of these results are doubtful; see the notes after them.", "values": {"magnetic_order": "ferromagnetic", "kind_of_order_is_decided_in_this_method": false, "net_moment_μB_per_formula_unit": 3.05, "magnetisation_T": 0.26, "site_moments_μB": {"V1": 0.83, "V2": 0.81, "V3": 1.13, "Ni3": 0.08, "P1": -0.04, "P2": -0.05, "P3": -0.05, "P4": -0.05}, "spin_polarisation_at_fermi_level_percent": 48, "list_of_orders": [{"order": "parallel spins", "energy_meV_per_magnetic_atom": 0}, {"order": "spins opposed in none of the V2–V3 pairs at 2.97 Å, none of the V1–V2 pairs at 3.02 Å, none at 3.08 Å, all of the V1–V3 pairs at 4.54 Å and all of the V1–V2 pairs at 6.39 Å", "energy_meV_per_magnetic_atom": 4.3}, {"order": "spins opposed in none of the V2–V3 pairs at 2.97 Å, all of the V1–V2 pairs at 3.02 Å, none at 3.08 Å, all of the V1–V3 pairs at 4.54 Å and all of the V1–V2 pairs at 6.39 Å", "energy_meV_per_magnetic_atom": 12.1}, {"order": "spins opposed in all of the V2–V3 pairs at 2.97 Å, none of the V1–V2 pairs at 3.02 Å, none at 3.08 Å, none of the V1–V3 pairs at 4.54 Å and all of the V1–V2 pairs at 6.39 Å", "energy_meV_per_magnetic_atom": 17.0}]}, "structure": {"cell": {"a": 5.786, "b": 3.508, "c": 6.698, "beta": 90.6}, "sites": [["V", "1a", 0, 0, 0], ["V", "1a", 0.4966, 0, 0.1457], ["V", "1b", 0.5608, 0.5, 0.4998], ["Ni", "1a", 0.3934, 0, 0.7623], ["Ni", "1a", 0.8895, 0, 0.3881], ["Ni", "1b", 0.1746, 0.5, 0.2647], ["Ni", "1b", 0.6676, 0.5, 0.8828], ["P", "1a", 0.271, 0, 0.4496], ["P", "1a", 0.7864, 0, 0.7012], ["P", "1b", 0.2796, 0.5, 0.9385], ["P", "1b", 0.7893, 0.5, 0.1989]], "relaxed_in": "r²SCAN", "starting_structure": "a guess, made by putting other elements into another crystal's structure, and relaxing or resizing it with learned potentials"}, "ground_state": {"method": "r²SCAN", "program": "dft", "energy_above_hull_meV_per_atom": 5}, "notes_on_the_results": {"notes": ["By their coarse meshes of k-points, the list's energies can be several meV off.", "The magnetic order is undecided, since the lowest states are too close to rank with confidence. One of them has opposed spins and no net moment, and the values are for another.", "This is the lowest state found from 25 collinear starts. The list's distances and energies, per V, are from rougher runs with fewer k-points, on the structure relaxed from parallel spins. With the two compared states relaxed and with the full k-points, the best other state lies 3.6 meV per V higher. The list leaves out further states, from +13.4 up."]}}